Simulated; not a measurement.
{"film": "amorphous InGaZnO₄ (cooled at 270 K/ps)", "defect": "an added N₂ molecule", "series": "N₂ molecules in amorphous InGaZnO₄ (cooled at 270 K/ps), from site to site", "method": "Plane-wave PAW DFT in our DFT code, at the one k-point (¼, ¼, ¼) and at the film's own fixed lattice. r²SCAN found the structures, with the middle of a smooth cutoff at 330 eV in the searches and then at 540 eV. HSE06, DD-PBE0 and HISS are single points at those structures, at 510 eV. DD-PBE0 has 1/ε∞ = 0.279 of exact exchange, by the film's calculated ε∞, and HISS is a double range-separated hybrid. An even number of electrons was relaxed without spin, and then tested for a lower magnetic state in r²SCAN, but not in the hybrids. \"HSE06, relaxed\" is no single point, but has each structure converged again in HSE06. At each charge DFT relaxed starting structures about the site. Where a first round of those gave a form of the wanted sort, with an even number of electrons, a learned potential proposed more. The lowest form of that sort was taken, which needn't be the lowest in the cell. Where hops were searched, it then settled, step by step, into any lower minimum that it reaches with its charge kept, either over less than 0.2 eV or, if that minimum is no hop away, by a way no higher than its lowest hop. The film wasn't annealed about it. Only whole, neutral N₂ was searched. The first starts lay within about 3.5 Å of the chosen O, and were followed wherever they relaxed to. No dispersion correction was added, which would lower a molecule's energy in the film. Its turning and rattling are treated as harmonic vibrations, which is crude in a wide void. A formation energy counts from the free molecule at rest. The edges are from a 2×2×2 mesh through Γ. Electrons that spread over more than a quarter of the atoms are the band's, and give no value. Atoms' charges and spins, lengths and harmonic wavenumbers are r²SCAN's, the last with all but the defect's own atoms held. A free energy adds the ideal gases, those atoms' modes and an O₂'s spin states, less the chosen O's three modes for each O of the film that those atoms include or replace, and no other change in the film's vibrations or edges. To see whether the glass itself had relaxed, each of r²SCAN's forms was undone and relaxed, which can miss a gain. A form one hop away wasn't, and may include one. It's the end of a hop that was recorded, and others may end lower. In, Ga and Zn count as bonded to O, F or N within 2.65, 2.35 and 2.5 Å, and to Cl within 0.35 more. Two anions are bonded within 2.1 Å, or 2.3 with Cl. A metal's count of O leaves out an added O₂. Its bond to O is broken or made if it passes that length by 0.15 Å on both sides. Coordinates are in Å from the middle of the defect's anions, or from the O that has most of a lone hole, as are a form's distances to the chosen site and to other forms. The film's change leaves out any atom that is added or taken out, with its bonds.", "film's_making": "The film is modelled by 8 cubic, periodic and stoichiometric cells of 168 atoms, with no surface and no hydrogen of their own. A learned potential cooled each from a melt, at 270 K/ps from 1,900 to 700 K, at no pressure. r²SCAN relaxed the cells to zero pressure, though a cube keeps a shear stress of about 1 GPa, and aged them: it put a vacancy (neutral, and +2) or a proton at each O, or a hydride beside each metal atom, relaxed, undid that and relaxed again, and kept any form that was over 0.04 eV lower with no O–O or metal–metal bond. A wider search can still find lower ones. A sputtered or ALD film isn't made so, and its structure may differ.", "known_errors": "At 30 sites of ten such defects in three compositions, r²SCAN's search was repeated with up to twice the starts and other random shakes. Of their 55 forms, 51 kept their energy within 0.05 eV. The other four differed by 0.3 to 0.5 eV (20 to 35% of r²SCAN's mean gap), two each way, so a search can miss a lower form. In cells four times as large, relaxed again in r²SCAN at the lower cutoff and with no new search, 55 formation energies moved by 0.13 eV, and 39 levels by 0.12 (root mean squares; both about 9% of that gap). Those of charged added O, of two holes and of two trapped electrons moved by up to 0.5. At the same structures, 16 r²SCAN levels differed in VASP by 0.04 eV, and 47 formation energies by 0.08 (root mean squares; 3 and 6% of that gap).", "lab_check": "No energy or level of this defect in an amorphous film was compared with a measurement, so those and their trends with composition are unchecked.", "cell": {"atoms": "In24 Ga24 Zn24 O96", "side_Å": 12.9, "film's_density_g/cm³": 5.75}, "site": "cell 7, site 122, an O that was chosen beside its cell's widest void", "cell's_gap_eV": {"r²SCAN": 1.48, "HSE06": 2.6, "DD-PBE0": 3.58, "HISS": 3.5, "HSE06, relaxed": 2.66}, "charges": [{"charge": "0", "starting_structures": "27", "it_is": "an N₂ molecule", "bonds": ["N–N at 1.095 Å"], "its_anions": [{"atom": "N", "its_metals_(and_how_many_O_each_has)": "none", "Bader_charge_e": -0.1}, {"atom": "N", "its_metals_(and_how_many_O_each_has)": "none", "Bader_charge_e": 0.01}], "from_the_chosen_site_Å": 2.34, "film's_change": {"furthest_move": "In by 0.54 Å", "move_over_0.5_Å": "1 In and 1 O", "bonds_broken": "1 In–O", "bonds_made": "1 In–O"}, "atoms_within_3.5_Å_xyz": "N 0.26 -0.37 0.31; N -0.26 0.37 -0.31; O 2.60 -0.39 -0.93; O -0.31 -2.46 -1.32; O -2.03 1.50 1.25; O 0.64 1.14 -2.60; O 1.47 1.35 2.14; Zn -0.36 1.96 2.18; O -2.26 -1.66 0.97; Ga -0.99 -2.80 0.34; Ga -2.27 -0.18 2.00; Zn 3.02 0.43 0.79; O -0.86 0.15 3.20; O -0.22 3.34 -0.16; Ga -1.99 2.82 -0.08; O -2.37 -0.07 -2.53", "its_own_atoms'_wavenumbers_cm⁻¹": [2379, 296, 212, 202, 156, 103], "formation_energy_eV": {"r²SCAN": 0.77, "HSE06": 1.11, "DD-PBE0": 1.07, "HISS": 0.94, "HSE06, relaxed": 1.11}, "to_add_for_a_free_energy_eV": {"against": "1 bar of N₂"}}], "repeats": [{"method": "r²SCAN in VASP 6.6.1, with its usual PAW potentials (In_d, Ga_d, Zn, O and N), at 600 eV and at the same k-point and structures. Where a filled level lies within 0.5 eV of the conduction edge, the lower of a singlet and a triplet is taken. A charged cell's PBEsol start warns of BRMIX, as it begins from neutral atoms. The gases, the alignment, the gap and the edge are VASP's own, the last two from a run at Γ alone.", "cell's_gap_eV": 1.46, "formation_energy_by_charge_eV": {"0": 0.79}}], "note_on_the_runs": "A run of rough relaxations has up to four, with the time of all and the steps of the longest.", "run_times": ["rough r²SCAN relaxations of a search, in our DFT code, 8 runs (168 to 170 atoms): 83 to 1,676 s each on 4 vCPUs (AMD EPYC, Intel Xeon).", "relaxations with a learned potential, and not DFT (170 atoms): 8 s on one shared H100.", "r²SCAN relaxation and single point, in our DFT code (170 atoms): 218 s on 8 vCPUs (AMD EPYC).", "single points in HSE06, DD-PBE0, HISS, with the search for lower states, in our DFT code (170 atoms): 40 s on one H100.", "HSE06 relaxation and single point, in our DFT code (170 atoms): 38 s on one H100.", "r²SCAN force constants by finite differences, in our DFT code, 2 runs (168 to 170 atoms): 314 to 447 s each on 8 vCPUs (AMD EPYC, Intel Xeon).", "the molecule N₂ in each method, with its modes, in our DFT code (2 atoms): 132 s on 8 vCPUs (AMD EPYC).", "rough r²SCAN relaxations of a search, in our DFT code (168 atoms): 44 s on 8 vCPUs (AMD EPYC).", "r²SCAN relaxation and single point, in our DFT code (168 atoms): 13 s on one H200.", "single points in HSE06, DD-PBE0, HISS, with the search for lower states, in our DFT code (168 atoms): 37 s on one H200.", "HSE06 relaxation and single point, in our DFT code (168 atoms): 21 s on one H200.", "single points in r²SCAN, HSE06, DD-PBE0, HISS, with the search for lower states, in our DFT code (168 atoms): 123 s on one H200.", "single points in HSE06, with the search for lower states, in our DFT code (168 atoms): 37 s on one H200."]}